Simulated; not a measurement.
{"formula": "Ba2LaBiO6", "space_group": "R-3", "property": "elastic stiffness", "method": {"name": "r²SCAN, from the stresses under small strains with the atoms relaxed, at 0 K", "program": "dft", "known_error": "In our tests of r²SCAN on semiconductors and insulators without moments, the bulk modulus was typically 6% from the measured one (167 crystals), and the shear modulus 4%, mostly too high (57)."}, "notes": ["The values leave out spin–orbit coupling.", "The remaining notes are on the crystal's structure and ground state.", "The gap in r²SCAN is typically 20 to 30% too narrow, by our tests."], "caution": "Some of these results are doubtful; see the notes after them.", "structure": {"cell": {"a": 6.264, "c": 15.058}, "sites": [["Ba", "6c", 0, 0, 0.2532], ["La", "3a", 0, 0, 0], ["Bi", "3b", 0, 0, 0.5], ["O", "18f", 0.0236, 0.4466, 0.2471]], "relaxed_in": "r²SCAN", "starting_structure": "a guess, made by putting other elements into another crystal's structure, and relaxing or resizing it with learned potentials"}, "values": {"bulk_modulus_GPa": null, "shear_modulus_GPa": null, "young_modulus_GPa": null, "poisson_ratio": null, "elastically_stable": null, "elastic_constants_GPa": null, "density_g_per_cm3": 7.0}, "ground_state": {"method": "r²SCAN", "program": "dft", "energy_above_hull_meV_per_atom": 0, "magnetic_order": "none"}, "notes_on_the_results": {"notes": ["A strain of about 1% moves atoms by up to 0.25 Å, too far for the stresses to be taken as linear in it, so there are no reliable elastic constants. The crystal is very soft along that motion, or unstable. Atoms of the site O move furthest, one of them roughly along [011], under the strain ε₁ = −1% (x along a and y in the plane of a and b).", "A linear fit to the stresses all the same gives, in GPa, C₁₁ = 136, C₁₂ = 107, C₁₃ = 95.1, C₃₃ = 144, C₄₄ = 33.7, C₁₄ = −10.6, C₁₅ = 23.9 (atoms relaxed under strains of about 1%, x along a and y in the plane of a and b). By those the crystal would be mechanically unstable, but such a fit can't show that it is. These numbers may be far off, and don't count as results."]}, "run_times": {"this_property": ["r²SCAN relaxation in a fixed cell for the elastic constants, 4 runs (10 atoms, 5×5×5 k-mesh): from 15 s (4 steps) to 25 s (6 steps) on 16 vCPUs (AMD EPYC), summing to 81 s."]}}